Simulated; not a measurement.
{"reaction": "SiH(N(CH3)2)3 + Cl → SiH(N(CH2)(CH3))(N(CH3)2)2 + HCl", "what": "Abstraction in the gas: Cl takes H from C.", "about": "One reaction of two uncharged molecules in the gas. The first is a precursor for atomic layer or chemical vapour deposition, a fragment of one or the product of its earlier exchanges, and the other a co-reactant, etchant, by-product or radical that it may meet. Such reactions run where doses overlap, and are only analogues of those on a surface. The reaction was listed by rule, so the same pair may react faster in another way, and its molecules may never have been made. Each is taken as a monomer, though some, such as BH3 and many of Al's, dimerise. Formulas show which atoms are joined, and no multiple bonds.", "method": {"program": "PySCF 2.15.1, in Gaussian basis sets with density fitting. Elements beyond Kr have scalar-relativistic core potentials, and lighter ones no relativity.", "search": "The learned potential OrbMol-v2 searched each molecule's shapes, conformers and spins. It sought the path from random guesses with the bonds half made, and by drawing the free molecules together, and followed each saddle down on both sides. Isomers of one complex are taken to interconvert freely.", "structures": "The lowest few forms of each molecule and the lowest path's saddles were relaxed in ωB97X-D3(BJ), in def2-TZVP with def2-SVP on C and H. So were that path's intermediates, and the reactants' complex and the deepest one where the potential binds them by over 34 kJ/mol, in one whole spin. That functional also gave the harmonic vibrations (by finite differences), the dipoles, the Mayer bond orders and the Hirshfeld charges, whose free atoms are spherical, spin-restricted Hartree–Fock ones.", "energies": "Single points on those structures in def2-TZVPD, with no counterpoise correction. ωB97M-V is the main method, and each molecule has the spin that is lowest in it. Open shells are unrestricted, and so is a singlet saddle, pair's complex or molecule with a partly filled d shell, where ωB97X-D3(BJ) finds that lower. Those states were tested for stability only in that functional, from which the others start. The d⁰ molecules of Cr, Ru and Os were tested too, unless a doubt says otherwise, but are taken as open shells only where all four functionals prefer that by 8 kJ/mol or more, since exact exchange favours it. Other singlet molecules are restricted and untested. r²SCAN has no exact exchange, and usually puts barriers too low. Spin–orbit coupling is left out, but for the levels of free O, OH and halogen atoms, which are from separate first-order PBE0 runs in our DFT code.", "thermal_terms": "Ideal gases at 1 bar, of rigid rotors with unscaled harmonic vibrations, each in one conformer. The entropy of modes under about 100 cm⁻¹ is damped by Grimme's formula. All the methods share these terms.", "rates": "Transition-state theory from the free reactants over each saddle, with Eckart's tunnelling. That is in series with their meeting, as hard spheres 5 Å across, and with the products' parting, by detailed balance with such a meeting (or for a single product, with its falling apart at kT/h). They're forward rates, in the limit of high pressure, with any complex in a steady state. An error of 10 kJ/mol changes one eightfold at 300 °C. The shared entropies' error can be tenfold too, and isn't in the spread."}, "known_errors": ["Against measurements on small molecules, ωB97M-V missed three of our five marks. Its reaction enthalpies are off by 7 kJ/mol on average (8%) in 27 cases with no transition metal, which passed, and by 20 (24%) in 14 with one, which missed. Its 16 rates of abstraction are off threefold on average, which passed. Its 12 other rates are off twentyfold, and their changes between like cases by 106%, which missed. The worst are its only two of transition metals: Ti(NMe2)4 with NH3 is ten million times too slow, for no known reason, and Fe(CO)4 with H2, which changes spin, 20,000 times too fast. Its 20 activation energies are off by 7 kJ/mol (42%), which missed. In that order CCSD(T), which lacks that Ti case, is off by 6%, 16%, elevenfold, eightfold and 21%. Four more cases have no calculated rate. Nearly all the rates are of silanes and germanes, and none is of Mo, W, Ru, Rh or Ir, nor of an exchange between centres, a silylation, an addition to an oxo or a transfer of O.", "In 47 random cases with a rate, most of them small, a separate search from other random starts gave one over ten times higher in 1 (2%), by 300,000 times, and over ten times lower in 2.", "DFT refines only the potential's lowest saddle for a stage, unless that fails. "], "molecules": {"SiH(N(CH3)2)3": {"spin": "singlet", "reacting_bonds": ["C–H 1.10 Å, order 0.95"], "charges_e": ["C -0.06"], "dipole_D": 1.03, "symmetry_number": 3}, "Cl": {"spin": "doublet", "dipole_D": 0.0, "symmetry_number": 1}, "SiH(N(CH2)(CH3))(N(CH3)2)2": {"spin": "doublet", "dipole_D": 0.51, "symmetry_number": 1}, "HCl": {"spin": "singlet", "reacting_bonds": ["Cl–H 1.28 Å, order 0.99"], "charges_e": ["Cl -0.13"], "dipole_D": 1.26, "symmetry_number": 1}}, "reaction_enthalpy_at_298_K_kJ_mol": {"ωB97M-V": -52.7, "PW6B95-D3(BJ)": -55.3, "PBE0-D3(BJ)": -56.8, "r²SCAN-D4": -66.1, "range": "13.4 kJ/mol, 23% of their mean size", "signs": "agree"}, "of_which_zero_point_kJ_mol": -17.6, "reaction_entropy_at_298_K_J_mol_K": 34.6, "ωB97M-V_reaction_free_energy_at_1_bar_kJ_mol": {"100 °C": -65.7, "200 °C": -69.6, "300 °C": -73.5, "400 °C": -77.5}, "paths": [{"whole_spin": "doublet", "tries": 88, "path": "The lowest found. A lower one may exist.", "stages": [{"no_barrier": "On the potential the free reactants can fall together into the products' complex with no barrier. ωB97X-D3(BJ) single points at 19 places on that approach, from +3 to -73 kJ/mol over those molecules in their lowest spins, show none over 4 kJ/mol, though one between two of them wouldn't show, and that functional and basis tend to bind more than ωB97M-V does."}], "lowest_complexes_found": [{"what": "the reactants' complex", "enthalpy_over_the_free_reactants_at_298_K_kJ_mol": {"ωB97M-V": -85.7, "PW6B95-D3(BJ)": -96.6, "PBE0-D3(BJ)": -96.7, "r²SCAN-D4": -112.2, "range": "26.5 kJ/mol, 27% of their mean size", "signs": "agree"}, "entropy_at_298_K_J_mol_K": -118.1, "parting": ["C–H 1.10 Å, order 0.95"], "forming": ["Cl–H 2.91 Å, order 0.00"], "other_bonds_between_the_two": ["Si–Cl 3.06 Å, order 0.13", "N–Cl 2.41 Å, order 0.42"], "charge_on_the_first_reactants_atoms_e": 0.27, "spin_on_them": 0.49}]}], "rates": {"no_saddle": "The methods enter only by the reaction's free energy, so their agreement says nothing of the rate's error.", "°C": [100, 200, 300, 400], "log10_rate_constant_cm3_per_molecule_and_s": {"hard spheres": [-9.4, -9.3, -9.3, -9.3]}, "ωB97M-V_log10_chance_per_collision": [0.0, 0.0, 0.0, 0.0], "ωB97M-V_limited_at_300_°C_by": "the reactants' meeting, so this is only a ceiling, and the need to line up can make the real rate far lower"}, "run_times": ["search over shapes, conformers and spins, with the learned potential OrbMol-v2, 2 runs (28 to 29 atoms): 83 to 112 s each on 16 vCPUs (AMD EPYC).", "ωB97X-D3(BJ) relaxations and vibrations, and single points in four functionals, in PySCF, 2 runs (28 to 29 atoms): 1,733 to 2,959 s each on 16 vCPUs (AMD EPYC).", "ωB97X-D3(BJ) relaxations and vibrations, and single points in four functionals, in PySCF, 2 runs (1 to 2 atoms): 4 to 8 s each on 4 vCPUs (AMD EPYC).", "search over shapes, conformers and spins, with the learned potential OrbMol-v2 (2 atoms): 10 s on 4 vCPUs (AMD EPYC).", "search for a reaction's path, with the learned potential OrbMol-v2 (30 atoms): 1,707 s on 16 vCPUs (AMD EPYC).", "ωB97X-D3(BJ) single points along a path, in PySCF (30 atoms): 1,292 s on 16 vCPUs (AMD EPYC).", "ωB97X-D3(BJ) relaxation of a complex, its vibrations, and single points in four functionals, in PySCF (30 atoms): 4,382 s on 16 vCPUs (AMD EPYC)."]}